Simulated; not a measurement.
{"formula": "CaBi2O6", "space_group": "P4_2/mnm", "property": "phonon spectrum", "method": {"name": "harmonic phonons by finite displacements in r²SCAN", "program": "The DFT code for the forces and phonopy 4.13 for the interpolation, with our own scripts for the force constants and sums", "known_error": "In our tests on crystals that r²SCAN makes metals without moments, the entropy at 298 K was typically 2% from the measured one and at worst 13% too low (13 crystals), the highest optical frequency at Γ, without any longitudinal shift, typically 4% and at worst 14% (14), and the zone's boundary wasn't tested."}, "notes": ["The force constants are from frozen waves at 6 distinct wavevectors, on a superlattice that is at least 10 Å across.", "The electrons are smeared by 0.15 eV, which weakens any anomaly that comes from the Fermi surface.", "The sums over the modes are given whether or not the crystal survives to each temperature, and leave out anharmonicity, thermal expansion and the electrons' part.", "The k-points can move a metal's low modes far: in our tests a denser mesh raised one by half in one metal, and made a large imaginary one real in another.", "An instability that the Fermi surface causes between the calculated wavevectors could be missed, as could a weak one to a uniform strain.", "The Debye temperature is that of a Debye spectrum with the same mean frequency, and can lie far from the usual one, which rests on the sound waves.", "Wavevectors q are in the reciprocal axes of the conventional cell.", "The vibrations are calculated without spin–orbit coupling, which can shift them with such heavy atoms.", "The remaining notes are on the crystal's structure and ground state.", "The ground state's two gaps alone don't show whether spin–orbit coupling has inverted the bands."], "caution": "Some of these results are doubtful; see the notes after them.", "structure": {"cell": {"a": 5.013, "c": 10.111}, "sites": [["Ca", "2a", 0, 0, 0], ["Bi", "4e", 0, 0, 0.3328], ["O", "4f", 0.3178, 0.3178, 0], ["O", "8j", 0.2979, 0.2979, 0.3214]], "relaxed_in": "r²SCAN", "starting_structure": "a guess, made by putting other elements into another crystal's structure, and relaxing or resizing it with learned potentials"}, "values": {"has_imaginary_modes": false, "highest_frequency_cm-1": 665, "optical_frequencies_at_gamma_cm-1": [40, 70, 70, 98, 98, 109, 113, 153, 157, 157, 160, 160, 168, 188, 188, 194, 194, 200, 207, 233, 233, 249, 262, 262, 271, 302, 311, 385, 385, 387, 422, 422, 435, 435, 445, 447, 484, 493, 494, 498, 510, 510, 511, 511, 516, 516, 555, 623, 625, 646, 653], "frequencies_at_zone_boundary_cm-1": {"Z": [39, 39, 47, 47, 73, 73, 94, 94, 106, 106, 151, 151, 162, 162, 171, 171, 182, 182, 188, 188, 194, 194, 234, 234, 258, 258, 269, 269, 307, 307, 391, 391, 412, 412, 440, 440, 447, 447, 487, 487, 491, 491, 508, 508, 513, 513, 515, 515, 541, 541, 625, 625, 649, 649], "M": [52, 52, 72, 72, 77, 77, 86, 86, 127, 127, 132, 132, 168, 168, 194, 194, 201, 201, 203, 203, 213, 213, 244, 244, 251, 251, 266, 266, 301, 301, 391, 391, 410, 410, 428, 428, 431, 431, 438, 438, 458, 458, 510, 510, 513, 513, 521, 521, 611, 611, 621, 621, 655, 655], "A": [60, 60, 66, 66, 73, 73, 114, 114, 127, 127, 133, 133, 167, 167, 170, 170, 201, 201, 203, 203, 221, 221, 224, 224, 265, 265, 275, 275, 292, 292, 400, 400, 410, 410, 418, 418, 431, 431, 444, 444, 458, 458, 507, 507, 515, 515, 521, 521, 608, 608, 625, 625, 653, 653], "X": [75, 75, 98, 98, 104, 104, 110, 110, 113, 113, 137, 137, 165, 165, 166, 166, 169, 169, 200, 200, 211, 211, 256, 256, 260, 260, 277, 277, 286, 286, 370, 370, 414, 414, 416, 416, 431, 431, 438, 438, 442, 442, 507, 507, 526, 526, 546, 546, 609, 609, 619, 619, 657, 657], "R": [81, 81, 95, 95, 98, 98, 112, 112, 139, 139, 143, 143, 146, 146, 169, 169, 172, 172, 188, 188, 207, 207, 245, 245, 270, 270, 273, 273, 290, 290, 391, 391, 402, 402, 422, 422, 424, 424, 437, 437, 442, 442, 515, 515, 519, 519, 545, 545, 613, 613, 618, 618, 655, 655]}, "dispersion_cm-1": {"(ζ, 0, 0)": {"ζ = 0": [0, 0, 0, 40, 70, 70, 98, 98, 109, 113, 153, 157, 157, 160, 160, 168, 188, 188, 194, 194, 200, 207, 233, 233, 249, 262, 262, 271, 302, 311, 385, 385, 387, 422, 422, 435, 435, 445, 447, 484, 493, 494, 498, 510, 510, 511, 511, 516, 516, 555, 623, 625, 646, 653], "ζ = 1/4*": [41, 57, 66, 79, 81, 86, 100, 106, 119, 121, 139, 145, 157, 158, 166, 170, 178, 185, 193, 203, 217, 223, 226, 238, 249, 259, 263, 277, 292, 311, 371, 380, 406, 415, 419, 420, 434, 439, 444, 452, 463, 466, 493, 510, 520, 528, 529, 539, 565, 572, 623, 627, 647, 662], "ζ = 1/2": [75, 75, 98, 98, 104, 104, 110, 110, 113, 113, 137, 137, 165, 165, 166, 166, 169, 169, 200, 200, 211, 211, 256, 256, 260, 260, 277, 277, 286, 286, 370, 370, 414, 414, 416, 416, 431, 431, 438, 438, 442, 442, 507, 507, 526, 526, 546, 546, 609, 609, 619, 619, 657, 657]}, "(ζ, ζ, 0)": {"ζ = 0": [0, 0, 0, 40, 70, 70, 98, 98, 109, 113, 153, 157, 157, 160, 160, 168, 188, 188, 194, 194, 200, 207, 233, 233, 249, 262, 262, 271, 302, 311, 385, 385, 387, 422, 422, 435, 435, 445, 447, 484, 493, 494, 498, 510, 510, 511, 511, 516, 516, 555, 623, 625, 646, 653], "ζ = 1/4*": [38, 54, 73, 76, 98, 102, 103, 113, 119, 121, 126, 145, 163, 164, 168, 175, 175, 199, 201, 201, 205, 219, 237, 240, 254, 259, 259, 281, 282, 318, 370, 386, 403, 409, 420, 425, 433, 436, 437, 444, 460, 482, 497, 508, 516, 518, 522, 541, 584, 589, 622, 631, 647, 665], "ζ = 1/2": [52, 52, 72, 72, 77, 77, 86, 86, 127, 127, 132, 132, 168, 168, 194, 194, 201, 201, 203, 203, 213, 213, 244, 244, 251, 251, 266, 266, 301, 301, 391, 391, 410, 410, 428, 428, 431, 431, 438, 438, 458, 458, 510, 510, 513, 513, 521, 521, 611, 611, 621, 621, 655, 655]}, "(0, 0, ζ)": {"ζ = 0": [0, 0, 0, 40, 70, 70, 98, 98, 109, 113, 153, 157, 157, 160, 160, 168, 188, 188, 194, 194, 200, 207, 233, 233, 249, 262, 262, 271, 302, 311, 385, 385, 387, 422, 422, 435, 435, 445, 447, 484, 493, 494, 498, 510, 510, 511, 511, 516, 516, 555, 623, 625, 646, 653], "ζ = 1/4*": [22, 22, 51, 52, 61, 61, 96, 102, 102, 112, 153, 153, 162, 162, 164, 165, 188, 188, 191, 194, 194, 195, 234, 234, 256, 260, 260, 275, 304, 310, 388, 388, 417, 417, 438, 438, 440, 447, 448, 483, 491, 495, 502, 508, 508, 512, 512, 515, 515, 563, 624, 626, 647, 652], "ζ = 1/2": [39, 39, 47, 47, 73, 73, 94, 94, 106, 106, 151, 151, 162, 162, 171, 171, 182, 182, 188, 188, 194, 194, 234, 234, 258, 258, 269, 269, 307, 307, 391, 391, 412, 412, 440, 440, 447, 447, 487, 487, 491, 491, 508, 508, 513, 513, 515, 515, 541, 541, 625, 625, 649, 649]}}, "density_of_states": {"bin_width_cm-1": 40, "percent_of_modes": [0, 6, 10, 8, 12, 6, 8, 4, 0, 4, 12, 6, 7, 5, 2, 5, 4]}, "mean_frequency_cm-1": 317, "mean_frequency_by_element_cm-1": {"Ca": 246, "Bi": 148, "O": 386}, "debye_temperature_of_the_mean_frequency_K": 609, "widest_gap_cm-1": 50, "branch_groups": [{"branches": 30, "range_cm-1": [0, 318], "kinetic_energy_percent": {"O": 44, "Bi": 38, "Ca": 18}}, {"branches": 22, "range_cm-1": [368, 635], "kinetic_energy_percent": {"O": 95}}, {"branches": 2, "range_cm-1": [646, 665], "kinetic_energy_percent": {"O": 97}}], "zero_point_energy_meV_per_atom": 59.0, "vibrational_free_energy_meV_per_atom": {"50 K": 59, "100 K": 57, "200 K": 46, "298 K": 27, "600 K": -69, "1000 K": -252}, "vibrational_entropy_J_per_K_mol_atoms": {"50 K": 1.8, "100 K": 6.1, "200 K": 14.9, "298 K": 22.2, "600 K": 37.6, "1000 K": 49.9}, "isochoric_heat_capacity_J_per_K_mol_atoms": {"50 K": 3.8, "100 K": 9.1, "200 K": 16.3, "298 K": 20.0, "600 K": 23.5, "1000 K": 24.4}, "isochoric_specific_heat_at_298_K_J_per_g_K": 0.324, "mean_on_site_force_constant_N_per_m": {"Ca": 167, "Bi": 388, "O": 167}, "rms_displacement_along_one_axis_at_298_K_Å": null, "rms_displacement_along_one_axis_at_0_K_Å": null, "rms_displacement_by_axis_at_298_K_Å": null}, "ground_state": {"method": "r²SCAN", "program": "dft", "energy_above_hull_meV_per_atom": 55, "magnetic_order": "none"}, "notes_on_the_results": {"notes": ["No mode is imaginary at the wavevectors that were calculated. Between them the interpolation dips to 25i cm⁻¹ in a few modes, which is probably its own error. Calculated directly at q = (1/8, 1/8, 0), where it gave 23i, the lowest mode is 21 cm⁻¹.", "The zone's boundary is listed only where a wave doubles the cell. The softest mode there has 77% of its kinetic energy on Bi and 15% on O, and moves the atoms mostly perpendicular to c.", "The displacements are unsettled and may be far off, and the sums at 50 to 200 K are less sure than the rest, since they rest on the longest waves, which the interpolation makes too soft.", "It's calculated as a metal, without LO–TO splitting, so if the real crystal has a gap, the top of each band of modes may be too low.", "The dispersion's lines are in the reciprocal axes of the conventional cell, and run from Γ up to the wave that doubles the primitive cell. A point with * is interpolated, which is least sure for the lowest branches, and can make a real mode imaginary. Here the interpolation may well make the lowest modes too soft.", "The remaining notes are on the crystal's structure and ground state.", "Another structure of this formula, one built by analogy with a form of SrBi₂O₆, in space group P-31m, lies 27 meV per atom below the crystal.", "In r²SCAN, a gap as narrow as this crystal's is often half the real one, or less."]}, "run_times": {"this_property": ["r²SCAN single point, 2 runs (18 atoms): 21 s (144 k-points) and 30 s (192 k-points) on 4 vCPUs (AMD EPYC).", "r²SCAN single point, 50 runs: from 15 s (18 atoms, 144 k-points) to 5.5 min (144 atoms, 24 k-points) on 16 vCPUs, summing to 68 min.", "phonopy, phonon spectrum and thermal properties from given force constants (18 atoms): 2 s on 4 vCPUs (AMD EPYC).", "phonopy, phonon density of states from given force constants (18 atoms): 2 s on 4 vCPUs (AMD EPYC).", "phonopy, phonon dispersion from given force constants (18 atoms): 2 s on 4 vCPUs (AMD EPYC).", "Together these used 18 vCPU-hours."]}}